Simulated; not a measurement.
{"material": "P6₃/mmc Pt₂B(10-10) on P-4m2 AlInP₂(100) [zincblende (110)]", "family": "metals on semiconductors and insulators", "design": {"substrate": "AlInP2", "film": "Pt2B", "fit": 1}, "method": "One abrupt interface between two stoichiometric slabs in vacuum, at 0 K, with the film strained to the substrate. Indices are on the axes of each space group's standard setting. Each crystal was relaxed beforehand in r²SCAN+rVV10 in VASP. The learned potential PET-MAD ranked its faces and endings, and with D3 chose the arrangement, and but for magnetic metals and some other magnets set the film's thinning and inner displacements and each slab's far face, which DFT holds as they are. r²SCAN+rVV10 in our DFT code (PAW, 480 eV, dipole correction) relaxed up to 6 Å on each side of the interface, and the same atoms of each slab alone, for up to three pairs of endings. The values are those of the pair with the highest work of separation less the cost of its two cuts, which is the potential's less what the bare slabs gain in DFT. Band edges are those of the unstrained bulk crystals in HSE06, plus any spin–orbit shift from r²SCAN in VASP, lined up by the atoms' potentials in each slab's middle, and followed to the interface along any field there.", "check_against_measurements": {"summary": "The barriers were compared with published measurements on 249 pairs, whatever face was measured and with a pair's two barriers related by its measured gap, and were 0.45 eV off for electrons and 0.53 for holes (root mean square), with the largest misses on wide gaps. Their differences between two substrates under one metal beat predicting none, though for electrons only narrowly without the gaps of over 5 eV, but those between two metals on one substrate didn't: they were 0.44 eV off against 0.38, though 70% of those measured at 0.2 eV or more had the right sign. The works were compared with those of 62 pairs, mostly from liquid drops on ceramics or glass and then raised by 28% (the median by which the solid metals' calculated surface energies exceed their liquids' measured surface tensions), and were 0.76 J/m² too high on average, most of all on nitrides, SiC and diamond, and their differences were worse than predicting none (1.04 against 0.54 J/m²). The dipole is unchecked. Where two metals' barriers were calculated to differ by 0.65 eV or more, the measured difference was typically a third of that, so a ranking of metals is the calculation's, and may not hold in real contacts. The 25 electron barriers that were calculated at 0.6 eV or less, with 1.5 eV or more for holes, were 0.5 eV too low on average. About a fifth of the library was added after this comparison: most of its magnets, ordered alloys and semimetals, every crystal of over 24 atoms, and those with Pr, Nd or a noble gas. Eleven electron barriers with those metals, seven of them Cr's, were then 0.77 eV off, or 0.43 without Cr on BN, which was 2.2 eV too low. Three more were stopped unfinished.", "properties": {"electron barrier": {"bar": "missed, with an error in a change of substrate of 0.63 eV, against a bar of 0.40 and 1.31 for predicting no change", "least_change_taken_as_resolved": "0.65 eV"}, "hole barrier": {"bar": "missed, with an error in a change of substrate of 0.80 eV, against a bar of 0.40 and 1.71 for predicting no change", "least_change_taken_as_resolved": "0.8 eV"}}, "failed": {"a barrier's change between two metals on one substrate": "an error of 0.44 eV, against a bar of 0.40 and 0.38 for predicting no change", "work of separation": "an error in a change of 1.04 J/m², against a bar of 0.45 and 0.54 for predicting no change"}}, "known_limit": "Against measurements of liquid metals on crystals with a gap, this method's works of separation did worse than predicting no change. They are those of ideal, clean faces, and can be many times the measured ones, above all on diamond, SiC and nitrides.", "warnings": ["Under this face, AlInP₂'s ordered cell has planes with unlike shares of In and Al, where a random alloy's are alike. So its bare levels and the values belong to this ordering and ending, and needn't be the alloy's.", "AlInP₂ is a small ordered cell, which stands for a crystal whose mixed atoms are usually disordered. Its gap and band edges may differ from a random one's by a few tenths of an eV.", "Nothing tests how far the two crystals would react in time, or whether this interface could be grown. Other faces, endings or oxygen contents can give very different values."], "caution": "Some of these results are doubtful; see the notes after them.", "substrate": {"formula": "AlInP2", "space_group": "P-4m2", "lattice_lengths_A": [4.0, 4.0, 5.688], "face": "(100)", "cells_in_the_ending": 1, "outer_planes_before_relaxing": "AlP, InP at 2.0 Å", "on_the_relaxed_bare_face": "each element's outermost atom lies at a depth of 0.0 Å for P, 0.7 Å for Al and 2.1 Å for In", "hse06_gap_eV": 2.19, "r2scan_rvv10_gap_without_spin_orbit_coupling_eV": 1.84, "spin_orbit_coupling_included": true, "bare_ionisation_energy_eV": 5.94, "bare_electron_affinity_eV": 3.76}, "film": {"formula": "Pt2B", "space_group": "P6_3/mmc", "lattice_lengths_A": [2.923, 2.923, 10.326], "face": "(10-10)", "cells_in_the_ending": 1, "outer_planes_before_relaxing": "Pt₂B, Pt₂B at 0.8 Å, Pt₂B at 2.5 Å", "on_the_relaxed_bare_face": "each element's outermost atom lies at a depth of 0.0 Å for Pt and 0.4 Å for B", "note": "The lattice lengths are the unstrained crystal's, and the bare levels the strained film's.", "bare_work_function_eV": 5.42}, "fit": "4 cells of Pt₂B(10-10) on 5 of AlInP₂(100), with [1-210] along [001], in 113.7 Å² and 220 atoms; the film is strained by −2.7% and −3.2% in the plane and +5.0% along its normal", "values": {"electron_barrier_eV": 1.36, "hole_barrier_eV": 0.83, "work_of_separation_J_per_m2": 2.12, "shortest_distance_across_A": 1.94, "interface_dipole_eV": 0.31}, "standard_errors": {}, "definitions": {"electron_barrier_eV": "The substrate's conduction edge less the Fermi level.", "hole_barrier_eV": "The Fermi level less the substrate's valence edge.", "work_of_separation_J_per_m2": "The energy to part the interface into two relaxed slabs, with the film still strained.", "shortest_distance_across_A": "The shortest distance between an atom of the substrate and one of the film.", "interface_dipole_eV": "How far joining raises the film's levels against the substrate's, from where a common vacuum level puts them."}, "search": ["the learned potential PET-MAD, with D3's dispersion, relaxed 32 placings of 2 pairs of endings, and has a work of separation of 2.01 J/m² for this one", "AlInP₂ ends, before relaxing and in one cell of its face, in AlP, InP at 2.0 Å", "Pt₂B ends, before relaxing and in one cell of its face, in Pt₂B, Pt₂B at 0.8 Å, Pt₂B at 2.5 Å", "AlInP₂'s indices are on its ordered cell's axes, and its (100) is the (110) face of its parent zincblende"], "other_endings": ["in the same DFT with AlInP₂ ending in InP, AlP at 2.0 Å, which ranks 0.23 J/m² behind: electron barrier 1.21 eV, hole barrier 0.97 eV, dipole +0.62 eV and work of separation 1.90 J/m², with a bare ionisation energy of 5.78 eV for AlInP₂ and B–P nearest across (its joined cell's furthest atom, of Pt, moved 1.50 Å; less sure, for a rearranged joined cell)"], "bonding": "shortest distance across 1.94 Å (B–P, the film's atom first); contacts within 1.17 times their covalent radii and 0.7 Å of both atoms' shortest: B–P 1.8 per nm² at 1.94 Å, Pt–P 5.3 per nm² at 2.34–2.80 Å, Pt–Al 8.8 per nm² at 2.44–2.98 Å", "structure": {"cell_A": [[0.0, 5.688, 0.0], [-19.998, 0.0, 0.0], [0.0, 0.0, 44.8]], "symbols": "In P Al P In P Al P In P Al P In P Al P In P Al P In P Al P In P Al P In P Al P In P Al P In P Al P In P Al P In P Al P In P Al P In P Al P In P Al P In P Al P In P Al P In P Al P In P Al P In P Al P In P Al P In P Al P In P Al P In P Al P In P Al P Pt Pt B Pt Pt B Pt Pt B Pt Pt B Pt Pt B Pt Pt B Pt Pt B Pt Pt B Pt Pt B Pt Pt B Pt Pt B Pt Pt B Pt Pt B Pt Pt B Pt Pt B Pt Pt B Pt Pt B Pt Pt B Pt Pt B Pt Pt B Pt Pt B Pt Pt B Pt Pt B Pt Pt B Pt Pt B Pt Pt B Pt Pt B Pt Pt B Pt Pt B Pt Pt B Pt Pt B Pt Pt B Pt Pt B Pt Pt B Pt Pt B Pt Pt B Pt Pt B Pt Pt B Pt Pt B Pt Pt B", "substrate_atoms": 100, "positions_from_the_learned_potential_A": [[-16.0, 5.27, 7.23], [-14.0, 3.94, 6.65], [-14.0, 2.82, 8.74], [-16.0, 1.53, 8.79], [-16.0, 5.67, 10.83], [-14.0, 4.11, 10.78], [-14.0, 2.84, 12.8], [-16.0, 1.55, 12.8], [-16.0, 0.0, 14.8], [-14.0, 4.14, 14.8], [-14.0, 2.84, 16.8], [-16.0, 1.55, 16.8], [-16.0, 0.0, 18.8], [-14.0, 4.14, 18.8], [-14.0, 2.8, 20.77], [-16.01, 1.55, 20.79], [-16.03, 0.03, 22.84], [-14.06, 4.1, 22.75], [-13.97, 2.83, 24.76], [-16.15, 1.71, 24.74], [-12.0, 5.27, 7.23], [-10.0, 3.94, 6.65], [-10.0, 2.82, 8.74], [-12.0, 1.53, 8.79], [-12.0, 5.67, 10.83], [-10.0, 4.11, 10.78], [-10.0, 2.84, 12.8], [-12.0, 1.55, 12.8], [-12.0, 0.0, 14.8], [-10.0, 4.14, 14.8], [-10.0, 2.84, 16.8], [-12.0, 1.55, 16.8], [-12.0, 0.0, 18.8], [-10.0, 4.14, 18.8], [-9.99, 2.77, 20.77], [-12.0, 1.49, 20.85], [-11.97, 5.49, 22.81], [-9.94, 4.0, 22.78], [-9.94, 2.73, 24.8], [-12.0, 1.37, 24.75], [-8.01, 5.27, 7.23], [-6.0, 3.94, 6.65], [-6.0, 2.82, 8.74], [-8.0, 1.53, 8.79], [-8.0, 5.67, 10.83], [-6.0, 4.11, 10.78], [-6.0, 2.84, 12.8], [-8.0, 1.55, 12.8], [-8.0, 0.0, 14.8], [-6.0, 4.14, 14.8], [-6.0, 2.84, 16.8], [-8.0, 1.55, 16.8], [-8.0, 0.0, 18.8], [-6.0, 4.14, 18.8], [-5.99, 2.84, 20.79], [-7.98, 1.51, 20.83], [-7.96, 5.57, 22.81], [-5.92, 4.13, 22.77], [-6.03, 2.99, 24.87], [-7.84, 1.44, 24.79], [-4.01, 5.27, 7.23], [-2.0, 3.94, 6.65], [-2.0, 2.82, 8.74], [-4.0, 1.53, 8.79], [-4.0, 5.67, 10.83], [-2.0, 4.11, 10.78], [-2.0, 2.84, 12.8], [-4.0, 1.55, 12.8], [-4.0, 0.0, 14.8], [-2.0, 4.14, 14.8], [-2.0, 2.84, 16.8], [-4.0, 1.55, 16.8], [-4.0, 0.0, 18.8], [-2.0, 4.14, 18.8], [-2.01, 2.88, 20.78], [-3.99, 1.58, 20.79], [-4.03, 0.11, 22.85], [-2.01, 4.31, 22.66], [-2.03, 3.08, 24.62], [-3.98, 1.72, 24.83], [-0.01, 5.27, 7.23], [-18.0, 3.94, 6.65], [-18.0, 2.82, 8.74], [-0.0, 1.53, 8.79], [-20.0, 5.67, 10.83], [-18.0, 4.11, 10.78], [-18.0, 2.84, 12.8], [0.0, 1.55, 12.8], [0.0, 0.0, 14.8], [-18.0, 4.14, 14.8], [-18.0, 2.84, 16.8], [0.0, 1.55, 16.8], [0.0, 0.0, 18.8], [-18.0, 4.14, 18.8], [-17.99, 2.86, 20.78], [-0.01, 1.61, 20.77], [-19.98, 0.1, 22.79], [-18.03, 4.21, 22.72], [-18.15, 3.16, 24.85], [-0.06, 1.72, 24.75], [-15.57, 5.21, 38.15], [-18.33, 5.22, 38.15], [-11.96, 5.21, 37.89], [-13.33, 3.79, 37.41], [-10.58, 3.79, 37.42], [-16.95, 3.79, 37.45], [-15.6, 3.79, 35.59], [-18.3, 3.8, 35.6], [-11.95, 3.79, 35.61], [-13.3, 2.37, 34.65], [-10.6, 2.37, 34.66], [-16.95, 2.37, 34.68], [-15.6, 5.2, 32.98], [-18.3, 5.23, 32.98], [-11.95, 5.22, 32.95], [-13.3, 3.81, 31.99], [-10.6, 3.78, 32.0], [-16.95, 3.8, 32.02], [-15.58, 3.76, 30.37], [-18.29, 3.75, 30.26], [-11.96, 3.82, 30.3], [-13.3, 2.37, 29.4], [-10.59, 2.37, 29.4], [-16.99, 2.32, 29.38], [-15.7, 5.19, 27.73], [-18.17, 5.09, 26.46], [-11.99, 5.24, 27.56], [-13.41, 3.79, 26.89], [-10.56, 3.79, 26.9], [-17.06, 3.7, 27.27], [-5.57, 5.21, 38.15], [-8.34, 5.22, 38.15], [-1.96, 5.21, 37.89], [-3.33, 3.79, 37.41], [-0.58, 3.79, 37.42], [-6.96, 3.79, 37.45], [-5.6, 3.79, 35.59], [-8.31, 3.8, 35.6], [-1.95, 3.79, 35.61], [-3.3, 2.37, 34.65], [-0.61, 2.37, 34.66], [-6.95, 2.37, 34.68], [-5.6, 5.2, 32.98], [-8.3, 5.23, 32.98], [-1.95, 5.22, 32.95], [-3.3, 3.81, 31.99], [-0.6, 3.78, 32.0], [-6.95, 3.8, 32.02], [-5.61, 3.81, 30.3], [-8.3, 3.81, 30.34], [-1.95, 3.77, 30.28], [-3.31, 2.34, 29.39], [-0.6, 2.34, 29.35], [-6.95, 2.39, 29.34], [-5.69, 5.3, 27.48], [-8.34, 5.19, 27.65], [-1.92, 5.05, 27.59], [-3.31, 3.69, 26.77], [-0.55, 3.7, 26.61], [-6.94, 3.85, 26.7], [-15.57, 2.37, 38.15], [-18.33, 2.37, 38.15], [-11.96, 2.37, 37.89], [-13.33, 0.95, 37.41], [-10.58, 0.95, 37.42], [-16.95, 0.95, 37.45], [-15.6, 0.95, 35.59], [-18.3, 0.95, 35.6], [-11.95, 0.95, 35.61], [-13.3, 5.22, 34.65], [-10.6, 5.21, 34.66], [-16.95, 5.21, 34.68], [-15.6, 2.36, 32.98], [-18.3, 2.39, 32.98], [-11.95, 2.38, 32.95], [-13.3, 0.97, 31.99], [-10.6, 0.94, 32.0], [-16.95, 0.95, 32.02], [-15.6, 0.93, 30.38], [-18.31, 0.87, 30.29], [-11.95, 0.94, 30.31], [-13.33, 5.24, 29.33], [-10.61, 5.24, 29.35], [-16.91, 5.18, 29.46], [-15.59, 2.31, 27.73], [-18.27, 2.09, 27.65], [-11.98, 2.37, 27.66], [-13.37, 0.93, 26.71], [-10.6, 0.95, 26.74], [-16.68, 0.95, 26.44], [-5.57, 2.37, 38.15], [-8.34, 2.37, 38.15], [-1.96, 2.37, 37.89], [-3.33, 0.95, 37.41], [-0.58, 0.95, 37.42], [-6.96, 0.95, 37.45], [-5.6, 0.95, 35.59], [-8.31, 0.95, 35.6], [-1.95, 0.95, 35.61], [-3.3, 5.22, 34.65], [-0.61, 5.21, 34.66], [-6.95, 5.21, 34.68], [-5.6, 2.36, 32.98], [-8.3, 2.39, 32.98], [-1.95, 2.38, 32.95], [-3.3, 0.97, 31.99], [-0.6, 0.94, 32.0], [-6.95, 0.95, 32.02], [-5.6, 0.96, 30.3], [-8.29, 0.95, 30.33], [-1.94, 0.91, 30.29], [-3.33, 5.19, 29.35], [-0.59, 5.19, 29.33], [-6.92, 5.23, 29.31], [-5.64, 2.4, 27.59], [-8.32, 2.39, 27.67], [-1.91, 2.3, 27.63], [-3.36, 0.83, 26.88], [-0.53, 0.81, 26.82], [-7.22, 0.93, 26.59]], "relaxed_positions_A": [[-16.0, 5.27, 7.23], [-14.0, 3.94, 6.65], [-14.0, 2.82, 8.74], [-16.0, 1.53, 8.79], [-16.0, 5.67, 10.83], [-14.0, 4.11, 10.78], [-14.0, 2.84, 12.8], [-16.0, 1.55, 12.8], [-16.0, 0.0, 14.8], [-14.0, 4.14, 14.8], [-14.0, 2.84, 16.8], [-16.0, 1.55, 16.8], [-16.0, 0.0, 18.8], [-14.0, 4.14, 18.8], [-14.0, 2.81, 20.78], [-16.0, 1.54, 20.8], [-16.02, 0.03, 22.85], [-14.06, 4.08, 22.79], [-13.93, 2.81, 24.79], [-16.13, 1.69, 24.78], [-12.0, 5.27, 7.23], [-10.0, 3.94, 6.65], [-10.0, 2.82, 8.74], [-12.0, 1.53, 8.79], [-12.0, 5.67, 10.83], [-10.0, 4.11, 10.78], [-10.0, 2.84, 12.8], [-12.0, 1.55, 12.8], [-12.0, 0.0, 14.8], [-10.0, 4.14, 14.8], [-10.0, 2.84, 16.8], [-12.0, 1.55, 16.8], [-12.0, 0.0, 18.8], [-10.0, 4.14, 18.8], [-9.98, 2.81, 20.78], [-11.99, 1.51, 20.85], [-11.99, 5.5, 22.77], [-9.92, 4.08, 22.79], [-10.03, 2.8, 24.79], [-11.98, 1.33, 24.75], [-8.01, 5.27, 7.23], [-6.0, 3.94, 6.65], [-6.0, 2.82, 8.74], [-8.0, 1.53, 8.79], [-8.0, 5.67, 10.83], [-6.0, 4.11, 10.78], [-6.0, 2.84, 12.8], [-8.0, 1.55, 12.8], [-8.0, 0.0, 14.8], [-6.0, 4.14, 14.8], [-6.0, 2.84, 16.8], [-8.0, 1.55, 16.8], [-8.0, 0.0, 18.8], [-6.0, 4.14, 18.8], [-6.0, 2.86, 20.79], [-7.98, 1.54, 20.81], [-7.96, 5.71, 22.85], [-5.95, 4.2, 22.76], [-5.84, 3.13, 24.87], [-7.83, 1.69, 24.78], [-4.01, 5.27, 7.23], [-2.0, 3.94, 6.65], [-2.0, 2.82, 8.74], [-4.0, 1.53, 8.79], [-4.0, 5.67, 10.83], [-2.0, 4.11, 10.78], [-2.0, 2.84, 12.8], [-4.0, 1.55, 12.8], [-4.0, 0.0, 14.8], [-2.0, 4.14, 14.8], [-2.0, 2.84, 16.8], [-4.0, 1.55, 16.8], [-4.0, 0.0, 18.8], [-2.0, 4.14, 18.8], [-1.99, 2.89, 20.79], [-3.99, 1.6, 20.78], [-4.01, 0.1, 22.81], [-1.99, 4.29, 22.7], [-1.98, 3.05, 24.67], [-3.94, 1.7, 24.81], [-0.01, 5.27, 7.23], [-18.0, 3.94, 6.65], [-18.0, 2.82, 8.74], [-0.0, 1.53, 8.79], [-20.0, 5.67, 10.83], [-18.0, 4.11, 10.78], [-18.0, 2.84, 12.8], [0.0, 1.55, 12.8], [0.0, 0.0, 14.8], [-18.0, 4.14, 14.8], [-18.0, 2.84, 16.8], [0.0, 1.55, 16.8], [0.0, 0.0, 18.8], [-18.0, 4.14, 18.8], [-17.99, 2.86, 20.79], [0.0, 1.6, 20.78], [-19.97, 0.1, 22.81], [-18.02, 4.21, 22.75], [-18.11, 3.14, 24.87], [-0.02, 1.71, 24.82], [-15.6, 5.15, 38.19], [-18.36, 5.15, 38.19], [-11.98, 5.15, 37.93], [-13.36, 3.72, 37.45], [-10.6, 3.72, 37.46], [-16.98, 3.73, 37.49], [-15.62, 3.72, 35.64], [-18.33, 3.73, 35.64], [-11.98, 3.73, 35.65], [-13.32, 2.31, 34.7], [-10.63, 2.3, 34.7], [-16.98, 2.3, 34.73], [-15.62, 5.13, 33.02], [-18.33, 5.17, 33.02], [-11.98, 5.16, 32.99], [-13.33, 3.74, 32.03], [-10.62, 3.71, 32.04], [-16.98, 3.73, 32.07], [-15.61, 3.7, 30.43], [-18.32, 3.7, 30.29], [-11.98, 3.81, 30.33], [-13.32, 2.37, 29.4], [-10.64, 2.37, 29.4], [-17.01, 2.26, 29.44], [-15.73, 5.16, 27.78], [-18.17, 5.07, 26.51], [-11.98, 5.25, 27.56], [-13.44, 3.82, 26.95], [-10.51, 3.82, 26.95], [-17.01, 3.63, 27.19], [-5.6, 5.15, 38.19], [-8.36, 5.15, 38.19], [-1.98, 5.15, 37.93], [-3.36, 3.72, 37.45], [-0.6, 3.72, 37.46], [-6.98, 3.73, 37.49], [-5.62, 3.72, 35.64], [-8.33, 3.73, 35.64], [-1.98, 3.73, 35.65], [-3.32, 2.31, 34.7], [-0.63, 2.3, 34.7], [-6.98, 2.3, 34.73], [-5.62, 5.13, 33.02], [-8.33, 5.17, 33.02], [-1.98, 5.16, 32.99], [-3.33, 3.74, 32.03], [-0.63, 3.71, 32.04], [-6.98, 3.73, 32.07], [-5.64, 3.71, 30.29], [-8.34, 3.71, 30.43], [-1.98, 3.67, 30.33], [-3.34, 2.26, 29.38], [-0.62, 2.27, 29.37], [-6.94, 2.27, 29.43], [-5.79, 5.07, 26.51], [-8.23, 5.17, 27.78], [-1.98, 4.99, 27.68], [-3.36, 3.66, 26.72], [-0.59, 3.67, 26.71], [-6.95, 3.64, 27.19], [-15.6, 2.3, 38.19], [-18.36, 2.31, 38.19], [-11.98, 2.3, 37.93], [-13.36, 0.88, 37.45], [-10.6, 0.88, 37.46], [-16.98, 0.88, 37.49], [-15.62, 0.88, 35.64], [-18.33, 0.89, 35.64], [-11.98, 0.88, 35.65], [-13.32, 5.15, 34.7], [-10.63, 5.14, 34.7], [-16.98, 5.15, 34.73], [-15.62, 2.29, 33.02], [-18.33, 2.32, 33.02], [-11.98, 2.31, 32.99], [-13.33, 0.9, 32.03], [-10.62, 0.87, 32.04], [-16.98, 0.89, 32.07], [-15.61, 0.86, 30.42], [-18.33, 0.82, 30.3], [-11.98, 0.94, 30.35], [-13.34, 5.24, 29.34], [-10.62, 5.24, 29.34], [-16.93, 5.11, 29.52], [-15.62, 2.25, 27.82], [-18.28, 2.09, 27.65], [-11.98, 2.39, 27.65], [-13.39, 0.98, 26.75], [-10.57, 0.98, 26.75], [-16.69, 0.94, 26.48], [-5.6, 2.3, 38.19], [-8.36, 2.31, 38.19], [-1.98, 2.3, 37.93], [-3.36, 0.88, 37.45], [-0.6, 0.88, 37.46], [-6.98, 0.88, 37.49], [-5.62, 0.88, 35.64], [-8.33, 0.89, 35.64], [-1.98, 0.88, 35.65], [-3.32, 5.15, 34.7], [-0.63, 5.14, 34.7], [-6.98, 5.15, 34.73], [-5.62, 2.29, 33.02], [-8.33, 2.32, 33.02], [-1.98, 2.31, 32.99], [-3.33, 0.9, 32.03], [-0.63, 0.87, 32.04], [-6.98, 0.89, 32.07], [-5.62, 0.83, 30.3], [-8.34, 0.88, 30.42], [-1.98, 0.86, 30.32], [-3.36, 5.11, 29.42], [-0.6, 5.11, 29.42], [-7.02, 5.12, 29.52], [-5.67, 2.09, 27.63], [-8.34, 2.25, 27.82], [-1.97, 2.23, 27.65], [-3.43, 0.73, 26.89], [-0.53, 0.73, 26.89], [-7.26, 0.94, 26.47]], "largest_force_eV_per_A": 0.031}, "notes_on_the_results": {"warnings": ["The joined cell has rearranged, moving an atom of Pt in Pt₂B by 1.2 Å, and another search could end elsewhere."]}, "run_times": ["structure search with the learned potential PET-MAD and D3 (220 atoms): 358 s on 16 vCPUs (Intel Xeon).", "r²SCAN+rVV10 potentials and edges of a bulk crystal in our DFT code (4 atoms): 5 s on 16 vCPUs (AMD EPYC).", "HSE06 band edges of a bulk crystal in our DFT code (4 atoms): 7 s on 16 vCPUs (AMD EPYC).", "r²SCAN+rVV10 relaxation of a slab in our DFT code, 5 runs (100 to 220 atoms): 81 to 1,244 s each on 16 vCPUs (AMD EPYC, Intel Xeon).", "r²SCAN+rVV10 single point of a slab in our DFT code, 2 runs (220 atoms): 216 to 219 s each on 60 vCPUs (AMD EPYC).", "r²SCAN+rVV10 single point of a slab in our DFT code, 3 runs (100 to 120 atoms): 65 to 186 s each on 16 vCPUs (AMD EPYC)."]}